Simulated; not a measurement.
{"formula": "Ta7Ir6", "space_group": "R-3m", "property": "orbital make-up of the electronic states", "method": {"name": "r²SCAN, with Löwdin's projections of the states", "program": "our DFT code", "known_error": "In our tests on 61 crystals, our DFT code and VASP agreed within 0.05 eV on a centre and 1 point on a share nine times in ten, but another choice of orbitals often changes a share by 10 to 60% of itself, and typically moves a centre by 0.1 eV, or by 0.3 for an early metal's d and 0.7 for a metal's p."}, "notes": ["Our DFT code projects the states on free atoms' orbitals, made orthogonal by Löwdin's method, and our own script averages over energy, so counts and shares are approximate.", "A shell's centre is the mean energy of the middle 80% of its filled states, over all its element's atoms, and its marks are the means around their 10% and 90% points. Its count includes its share of the bonds, so a formally empty shell has one too.", "Energies are from the Fermi level, and states are counted down to −12 eV, or −17 for Ta 5d. A shell may have gaps between its marks, so its centre is a mean and needn't be a level. Weight in a distant band can pull a mark far out, and the centre too.", "Densities of states are of both spins, and are converged to about 5%, except beside narrow peaks and in dips. Those at the Fermi level are averaged over about 0.1 eV, so beside a steep edge they take in its tail.", "The rest of the states lies in shells that aren't named, such as most elements' outer s, or in no orbital, as between the atoms. Most metals' empty p shells aren't projected on, so their neighbours' counts and shares take in part of that weight.", "These states are calculated without spin–orbit coupling, which would split Ir 5d and Ta 5d."], "caution": "The crystal's structure or ground state is in some doubt; see the notes after the results.", "structure": {"cell": {"a": 5.255, "c": 26.746}, "sites": [["Ta", "3a", 0, 0, 0], ["Ta", "6c", 0, 0, 0.1661], ["Ta", "6c", 0, 0, 0.3462], ["Ta", "6c", 0, 0, 0.4506], ["Ir", "18h", 0.1641, 0.8359, 0.7459]], "relaxed_in": "r²SCAN", "starting_structure": "a guess, made by putting other elements into another crystal's structure, and relaxing or resizing it with learned potentials"}, "values": {"filled_shells": {"Ta 5d": {"electrons_per_atom": 4.0, "centre_eV": -2.64, "lower_mark_eV": -5.7, "upper_mark_eV": -0.4}, "Ir 5d": {"electrons_per_atom": 7.8, "centre_eV": -3.76, "lower_mark_eV": -6.1, "upper_mark_eV": -1.1}}, "states_at_the_fermi_level_per_eV_per_atom": 0.84, "mean_states_per_eV_per_atom_in_ranges_from_the_fermi_level": {"−1.5 to 0 eV": 0.89, "−0.3 to 0 eV": 0.92, "0 to 0.3 eV": 0.65, "0 to 1.5 eV": 0.55}, "shares_at_the_fermi_level_percent": {"Ta 5d": 58, "Ir 5d": 28, "the rest": 14}, "states_at_the_fermi_level_per_eV_per_atom_of_its_element": {"Ta 5d": 0.9, "Ir 5d": 0.51}}, "ground_state": {"method": "r²SCAN", "program": "our DFT code", "energy_above_hull_meV_per_atom": 60, "magnetic_order": "none"}, "notes_on_the_results": {"notes": ["Within 1.5 eV of the Fermi level the density of states, per eV and atom and averaged over about 0.1 eV, is highest (1.05) at the lower end of that range. Within 1.5 eV of the Fermi level it is lowest (0.40) at +0.65 eV.", "The remaining notes are on the crystal's structure and ground state.", "Spin–orbit coupling takes the ground state's density of states at the Fermi level from 0.84 to 0.66 per eV per atom. So large a change may come from a sharp peak, and is then unreliable."]}, "run_times": {"this_property": ["Our DFT code, r²SCAN single point with density of states (13 atoms, 8×8×8 k-mesh, 15×15×15 k-mesh for the density of states): 95 s on 16 vCPUs (Intel Xeon)."]}}